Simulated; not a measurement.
{"series": "The size of W on a site of Ga in crystals with a gap, at the charge 0", "what_changes": "the host", "about": "These values are gathered from the members' own records, and the series may have further members that aren't given here. A pair of members is compared in the methods that have both. The methods disagree on it if two put it in opposite orders, each by more than any stated margin, and it's otherwise too close to tell if one is within that margin. Signs are counted likewise. A percentage is null where the mean size is within the margin. Agreement between methods doesn't show that they're right.", "quantities": [{"quantity": "the relaxation volume, in Å³", "methods_and_checks": ["Plane-wave PAW DFT, from supercells' stresses, with each method on its own lattice. Against measurements, and as a share of their mean size, HSE06 missed the volumes of 12 dopants in Si, Ge, GaAs and diamond by 20% on average, the pressure shifts of 16 levels in Si, Ge, GaAs and InP by 19%, and the traceless dipoles of 6 defects in Si and diamond by 26%, with every clear sign right. Most of those levels' shifts are largely the band's own. No other host was checked, and so no oxide or nitride."], "members": [{"member": "zinc-blende GaAs", "HSE06": 3.0, "DD-r²SCAN": 3.5, "r²SCAN": 3.4}, {"member": "zinc-blende GaP", "HSE06": 2.3, "DD-r²SCAN": 2.6, "r²SCAN": 2.5}], "agreement": {"margin": 0.7, "all methods": {"on_each_member's_sign": {"agree": 2, "disagree": 0}, "on_each_pair's_order": {"agree": 0, "disagree": 0, "too_close_to_tell": 1}}, "DD-r²SCAN against HSE06": {"on_each_member's_sign": {"agree": 2, "disagree": 0}, "on_each_pair's_order": {"agree": 0, "disagree": 0, "too_close_to_tell": 1}, "mean_difference": 0.4, "mean_absolute_difference_as_percent_of_the_mean_size": 15.1, "mean_absolute_difference_in_changes_between_members_as_percent_of_their_mean_size": 28.6}, "r²SCAN against HSE06": {"on_each_member's_sign": {"agree": 2, "disagree": 0}, "on_each_pair's_order": {"agree": 0, "disagree": 0, "too_close_to_tell": 1}, "mean_difference": 0.3, "mean_absolute_difference_as_percent_of_the_mean_size": 11.3, "mean_absolute_difference_in_changes_between_members_as_percent_of_their_mean_size": 28.6}}}]}